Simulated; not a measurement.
{"material": "P6₃/mmc MoSe₂(0001) on P4₂/mnm MgF₂(101)", "family": "junctions of semiconductors and insulators", "design": {"substrate": "MgF2", "film": "MoSe2", "fit": 1}, "method": "One abrupt interface between two stoichiometric slabs in vacuum, at 0 K, with the film strained to the substrate. Indices are on the axes of each space group's standard setting. Each crystal was relaxed beforehand in r²SCAN+rVV10 in VASP. The learned potential PET-MAD ranked its faces and endings, and with D3 chose the arrangement, and but for magnetic metals and some other magnets set the film's thinning and inner displacements and each slab's far face, which DFT holds as they are. r²SCAN+rVV10 in our DFT code (PAW, 480 eV, dipole correction) relaxed up to 6 Å on each side of the interface, and the same atoms of each slab alone, for up to three pairs of endings. The values are those of the pair with the highest work of separation less the cost of its two cuts, which is the potential's less what the bare slabs gain in DFT. Band edges are those of the unstrained bulk crystals in HSE06, plus any spin–orbit shift from r²SCAN in VASP, lined up by the atoms' potentials in each slab's middle, and followed to the interface along any field there.", "check_against_measurements": {"summary": "The valence offsets were compared with published measurements on 103 pairs, whatever face was measured, and the conduction offsets on 40, many of them derived from measured gaps. They were 0.91 and 0.93 eV off (root mean square). Half of the valence offsets were within 0.38 eV, but 19 missed by over 1 eV, and the worst by 3.9 eV. Sorted afterwards, those with a face that is said to be made neutral by a partly filled plane, or with a warning of a field, did no better than predicting no change, and those with a gap of over 6 eV were about 1.2 eV off. The work and the dipole are unchecked. About a fifth of the library was added after this comparison: most of its magnets, ordered alloys and semimetals, every crystal of over 24 atoms, and those with Pr, Nd or a noble gas.", "properties": {"valence offset": {"bar": "missed, with a mean error in a change of 0.92 eV, against a bar of 0.35 and 1.76 for predicting no change", "least_change_taken_as_resolved": "0.95 eV"}, "conduction offset": {"bar": "missed, with a mean error in a change of 0.70 eV, against a bar of 0.35 and 1.42 for predicting no change", "least_change_taken_as_resolved": "0.95 eV"}}}, "warnings": ["Nothing tests how far the two crystals would react in time, or whether this interface could be grown. Other faces, endings or oxygen contents can give very different values."], "caution": "Some of these results are doubtful; see the notes after them.", "substrate": {"formula": "MgF2", "space_group": "P4_2/mnm", "lattice_lengths_A": [4.586, 4.586, 3.027], "face": "(101)", "cells_in_the_ending": 1, "outer_planes_before_relaxing": "F₂, Mg₂ at 0.8 Å, F₂ at 1.5 Å, F₂ at 2.5 Å", "on_the_relaxed_bare_face": "each element's outermost atom lies at a depth of 0.0 Å for F and 0.8 Å for Mg", "hse06_gap_eV": 9.63, "r2scan_rvv10_gap_without_spin_orbit_coupling_eV": 8.14, "spin_orbit_coupling_included": false, "bare_ionisation_energy_eV": 10.64, "bare_electron_affinity_eV": 1.01}, "film": {"formula": "MoSe2", "space_group": "P6_3/mmc", "lattice_lengths_A": [3.31, 3.31, 13.126], "face": "(0001)", "cells_in_the_ending": 1, "outer_planes_before_relaxing": "Se, Mo at 1.7 Å", "on_the_relaxed_bare_face": "each element's outermost atom lies at a depth of 0.0 Å for Se and 1.7 Å for Mo", "note": "The lattice lengths are the unstrained crystal's, and the bare levels the strained film's.", "hse06_gap_eV": 1.4, "r2scan_rvv10_gap_without_spin_orbit_coupling_eV": 1.0, "spin_orbit_coupling_included": true, "bare_ionisation_energy_eV": 5.37, "bare_electron_affinity_eV": 3.97}, "fit": "8 cells of MoSe₂(0001) on 3 of MgF₂(101), with [1-100] along [10-1], in 75.6 Å² and 240 atoms; the film is strained by +3.9% and −4.2% in the plane and +0.5% along its normal", "values": {"valence_offset_eV": 5.25, "conduction_offset_eV": -2.98, "work_of_separation_J_per_m2": 0.28, "shortest_distance_across_A": 3.1, "interface_dipole_eV": -0.02, "alignment": "straddling (type I), with the lower conduction edge in MoSe₂ and the higher valence edge in MoSe₂"}, "standard_errors": {}, "definitions": {"valence_offset_eV": "The film's valence edge less the substrate's.", "conduction_offset_eV": "The film's conduction edge less the substrate's.", "work_of_separation_J_per_m2": "The energy to part the interface into two relaxed slabs, with the film still strained.", "shortest_distance_across_A": "The shortest distance between an atom of the substrate and one of the film.", "interface_dipole_eV": "How far joining raises the film's levels against the substrate's, from where a common vacuum level puts them."}, "search": ["the learned potential PET-MAD, with D3's dispersion, relaxed 32 placings, and has a work of separation of 0.33 J/m² for this one", "MgF₂ ends, before relaxing and in one cell of its face, in F₂, Mg₂ at 0.8 Å, F₂ at 1.5 Å, F₂ at 2.5 Å", "MoSe₂ ends, before relaxing and in one cell of its face, in Se, Mo at 1.7 Å"], "other_endings": [], "bonding": "shortest distance across 3.10 Å (Se–F, the film's atom first); contacts within 1.17 times their covalent radii and 0.7 Å of both atoms' shortest: none", "structure": {"cell_A": [[0.0, 5.495, 0.0], [-13.759, 0.0, 0.0], [0.0, 0.0, 60.48]], "symbols": "F F Mg Mg F F F F Mg Mg F F F F Mg Mg F F F F Mg Mg F F F F Mg Mg F F F F Mg Mg F F F F Mg Mg F F F F Mg Mg F F F F Mg Mg F F F F Mg Mg F F F F Mg Mg F F F F Mg Mg F F F F Mg Mg F F F F Mg Mg F F F F Mg Mg F F F F Mg Mg F F F F Mg Mg F F F F Mg Mg F F F F Mg Mg F F F F Mg Mg F F F F Mg Mg F F F F Mg Mg F F F F Mg Mg F F F F Mg Mg F F Se Mo Se Se Mo Se Se Mo Se Se Mo Se Se Mo Se Se Mo Se Se Mo Se Se Mo Se Se Mo Se Se Mo Se Se Mo Se Se Mo Se Se Mo Se Se Mo Se Se Mo Se Se Mo Se Se Mo Se Se Mo Se Se Mo Se Se Mo Se Se Mo Se Se Mo Se Se Mo Se Se Mo Se Se Mo Se Se Mo Se Se Mo Se Se Mo Se Se Mo Se Se Mo Se Se Mo Se Se Mo Se", "substrate_atoms": 144, "positions_from_the_learned_potential_A": [[-7.79, 5.0, 7.68], [-8.26, 2.26, 7.69], [-9.04, 0.72, 8.47], [-7.01, 3.47, 8.47], [-5.99, 1.84, 9.14], [-5.48, 4.58, 9.14], [-7.78, 3.35, 10.26], [-8.27, 0.6, 10.26], [-9.19, 4.5, 10.97], [-6.86, 1.75, 10.97], [-5.98, 0.16, 11.74], [-5.48, 2.9, 11.74], [-7.78, 1.68, 12.75], [-8.27, 4.43, 12.75], [-9.17, 2.84, 13.51], [-6.88, 0.09, 13.51], [-5.97, 4.0, 14.28], [-5.49, 1.25, 14.28], [-7.78, 0.01, 15.27], [-8.27, 2.76, 15.27], [-9.17, 1.17, 16.04], [-6.88, 3.92, 16.04], [-5.97, 2.33, 16.8], [-5.49, 5.08, 16.8], [-7.78, 3.84, 17.8], [-8.27, 1.1, 17.8], [-9.17, 5.0, 18.57], [-6.88, 2.25, 18.57], [-5.97, 0.66, 19.33], [-5.49, 3.41, 19.33], [-7.78, 2.18, 20.33], [-8.27, 4.92, 20.33], [-9.17, 3.33, 21.09], [-6.88, 0.59, 21.09], [-5.99, 4.48, 21.86], [-5.48, 1.73, 21.86], [-7.77, 0.52, 22.88], [-8.28, 3.27, 22.88], [-9.15, 1.66, 23.63], [-6.9, 4.41, 23.63], [-5.99, 2.8, 24.34], [-5.48, 0.06, 24.34], [-7.76, 4.32, 25.48], [-8.29, 1.58, 25.48], [-9.29, 5.42, 26.13], [-6.76, 2.68, 26.13], [-5.98, 1.13, 26.9], [-5.47, 3.86, 26.89], [-3.21, 5.0, 7.68], [-3.68, 2.26, 7.69], [-4.46, 0.72, 8.47], [-2.42, 3.47, 8.47], [-1.4, 1.84, 9.14], [-0.9, 4.58, 9.14], [-3.2, 3.35, 10.26], [-3.68, 0.6, 10.26], [-4.61, 4.5, 10.97], [-2.27, 1.75, 10.97], [-1.4, 0.16, 11.74], [-0.9, 2.9, 11.74], [-3.2, 1.68, 12.75], [-3.68, 4.43, 12.75], [-4.59, 2.84, 13.51], [-2.29, 0.09, 13.51], [-1.39, 4.0, 14.28], [-0.9, 1.25, 14.28], [-3.2, 0.01, 15.27], [-3.68, 2.76, 15.27], [-4.59, 1.17, 16.04], [-2.29, 3.92, 16.04], [-1.39, 2.33, 16.8], [-0.9, 5.08, 16.8], [-3.2, 3.84, 17.8], [-3.68, 1.1, 17.8], [-4.59, 5.0, 18.57], [-2.29, 2.25, 18.57], [-1.39, 0.66, 19.33], [-0.9, 3.41, 19.33], [-3.2, 2.18, 20.33], [-3.68, 4.92, 20.33], [-4.59, 3.33, 21.09], [-2.29, 0.59, 21.09], [-1.41, 4.48, 21.86], [-0.89, 1.73, 21.86], [-3.18, 0.52, 22.88], [-3.7, 3.27, 22.88], [-4.57, 1.67, 23.63], [-2.31, 4.41, 23.63], [-1.4, 2.81, 24.35], [-0.9, 0.06, 24.35], [-3.18, 4.33, 25.47], [-3.7, 1.58, 25.47], [-4.71, 5.42, 26.12], [-2.18, 2.69, 26.13], [-1.39, 1.15, 26.92], [-0.91, 3.9, 26.91], [-12.38, 5.0, 7.68], [-12.85, 2.26, 7.69], [-13.63, 0.72, 8.47], [-11.6, 3.47, 8.47], [-10.57, 1.84, 9.14], [-10.07, 4.58, 9.14], [-12.37, 3.35, 10.26], [-12.86, 0.6, 10.26], [-0.02, 4.5, 10.97], [-11.45, 1.75, 10.97], [-10.57, 0.16, 11.74], [-10.07, 2.9, 11.74], [-12.37, 1.68, 12.75], [-12.85, 4.43, 12.75], [0.0, 2.84, 13.51], [-11.47, 0.09, 13.51], [-10.56, 4.0, 14.28], [-10.08, 1.25, 14.28], [-12.37, 0.01, 15.27], [-12.85, 2.76, 15.27], [0.0, 1.17, 16.04], [-11.47, 3.92, 16.04], [-10.56, 2.33, 16.8], [-10.08, 5.08, 16.8], [-12.37, 3.84, 17.8], [-12.85, 1.1, 17.8], [0.0, 5.0, 18.57], [-11.47, 2.25, 18.57], [-10.56, 0.66, 19.33], [-10.08, 3.41, 19.33], [-12.37, 2.18, 20.33], [-12.85, 4.92, 20.33], [0.0, 3.33, 21.09], [-11.47, 0.59, 21.09], [-10.57, 4.48, 21.86], [-10.06, 1.73, 21.86], [-12.35, 0.52, 22.88], [-12.87, 3.27, 22.88], [-13.74, 1.66, 23.63], [-11.49, 4.41, 23.63], [-10.57, 2.8, 24.33], [-10.06, 0.05, 24.34], [-12.35, 4.32, 25.47], [-12.88, 1.58, 25.47], [-0.12, 5.44, 26.13], [-11.34, 2.67, 26.11], [-10.58, 1.11, 26.89], [-10.07, 3.87, 26.9], [-0.38, 0.4, 52.8], [-12.42, 1.29, 51.14], [-0.38, 0.4, 49.49], [-12.43, 1.32, 46.16], [-0.39, 0.43, 44.5], [-12.43, 1.32, 42.84], [-0.39, 0.42, 39.56], [-12.42, 1.3, 37.9], [-0.39, 0.42, 36.23], [-12.42, 5.2, 33.0], [-0.38, 4.32, 31.36], [-12.44, 5.21, 29.69], [-3.82, 0.4, 52.8], [-2.1, 1.29, 51.14], [-3.82, 0.4, 49.49], [-2.11, 1.32, 46.16], [-3.83, 0.43, 44.5], [-2.11, 1.32, 42.84], [-3.83, 0.42, 39.56], [-2.11, 1.3, 37.9], [-3.83, 0.42, 36.23], [-2.1, 5.2, 33.01], [-3.82, 4.32, 31.36], [-2.1, 5.21, 29.71], [-2.1, 3.15, 52.8], [-0.38, 4.03, 51.14], [-2.1, 3.15, 49.49], [-0.39, 4.06, 46.16], [-2.11, 3.18, 44.5], [-0.39, 4.06, 42.84], [-2.11, 3.17, 39.56], [-0.39, 4.05, 37.9], [-2.11, 3.17, 36.23], [-0.38, 2.46, 33.01], [-2.1, 1.57, 31.36], [-0.39, 2.46, 29.71], [-7.26, 0.4, 52.8], [-5.54, 1.29, 51.14], [-7.26, 0.4, 49.49], [-5.55, 1.32, 46.16], [-7.27, 0.43, 44.5], [-5.55, 1.32, 42.84], [-7.27, 0.42, 39.56], [-5.55, 1.3, 37.9], [-7.27, 0.42, 36.23], [-5.55, 5.21, 33.0], [-7.26, 4.32, 31.34], [-5.53, 5.21, 29.71], [-5.54, 3.15, 52.8], [-3.82, 4.03, 51.14], [-5.54, 3.15, 49.49], [-3.83, 4.06, 46.16], [-5.55, 3.18, 44.5], [-3.83, 4.06, 42.84], [-5.55, 3.17, 39.56], [-3.83, 4.05, 37.9], [-5.55, 3.17, 36.23], [-3.83, 2.45, 33.01], [-5.54, 1.58, 31.34], [-3.81, 2.46, 29.69], [-10.7, 0.4, 52.8], [-8.98, 1.29, 51.14], [-10.7, 0.4, 49.49], [-8.99, 1.32, 46.16], [-10.71, 0.43, 44.5], [-8.99, 1.32, 42.84], [-10.7, 0.42, 39.56], [-8.99, 1.3, 37.9], [-10.7, 0.42, 36.23], [-8.98, 5.21, 32.99], [-10.71, 4.33, 31.34], [-8.98, 5.22, 29.69], [-8.98, 3.15, 52.8], [-7.26, 4.03, 51.14], [-8.98, 3.15, 49.49], [-7.27, 4.06, 46.16], [-8.99, 3.18, 44.5], [-7.27, 4.06, 42.84], [-8.98, 3.17, 39.56], [-7.27, 4.05, 37.9], [-8.98, 3.17, 36.23], [-7.27, 2.46, 32.99], [-8.99, 1.58, 31.34], [-7.26, 2.46, 29.69], [-12.42, 3.15, 52.8], [-10.7, 4.03, 51.14], [-12.42, 3.15, 49.49], [-10.71, 4.06, 46.16], [-12.43, 3.18, 44.5], [-10.71, 4.06, 42.84], [-12.42, 3.17, 39.56], [-10.71, 4.05, 37.9], [-12.42, 3.17, 36.23], [-10.7, 2.46, 32.99], [-12.42, 1.57, 31.35], [-10.72, 2.46, 29.7]], "relaxed_positions_A": [[-7.79, 5.0, 7.68], [-8.26, 2.26, 7.69], [-9.04, 0.72, 8.47], [-7.01, 3.47, 8.47], [-5.99, 1.84, 9.14], [-5.48, 4.58, 9.14], [-7.78, 3.35, 10.26], [-8.27, 0.6, 10.26], [-9.19, 4.5, 10.97], [-6.86, 1.75, 10.97], [-5.98, 0.16, 11.74], [-5.48, 2.9, 11.74], [-7.78, 1.68, 12.75], [-8.27, 4.43, 12.75], [-9.17, 2.84, 13.51], [-6.88, 0.09, 13.51], [-5.97, 4.0, 14.28], [-5.49, 1.25, 14.28], [-7.78, 0.01, 15.27], [-8.27, 2.76, 15.27], [-9.17, 1.17, 16.04], [-6.88, 3.92, 16.04], [-5.97, 2.33, 16.8], [-5.49, 5.08, 16.8], [-7.78, 3.84, 17.8], [-8.27, 1.1, 17.8], [-9.17, 5.0, 18.57], [-6.88, 2.25, 18.57], [-5.97, 0.66, 19.33], [-5.49, 3.41, 19.33], [-7.78, 2.18, 20.33], [-8.27, 4.92, 20.33], [-9.17, 3.33, 21.09], [-6.88, 0.59, 21.09], [-6.0, 4.47, 21.86], [-5.47, 1.73, 21.86], [-7.77, 0.52, 22.88], [-8.29, 3.27, 22.88], [-9.15, 1.66, 23.64], [-6.9, 4.41, 23.64], [-6.0, 2.8, 24.35], [-5.47, 0.05, 24.34], [-7.76, 4.33, 25.49], [-8.3, 1.58, 25.49], [-9.28, 5.42, 26.15], [-6.77, 2.67, 26.15], [-5.99, 1.12, 26.89], [-5.46, 3.86, 26.9], [-3.21, 5.0, 7.68], [-3.68, 2.26, 7.69], [-4.46, 0.72, 8.47], [-2.42, 3.47, 8.47], [-1.4, 1.84, 9.14], [-0.9, 4.58, 9.14], [-3.2, 3.35, 10.26], [-3.68, 0.6, 10.26], [-4.61, 4.5, 10.97], [-2.27, 1.75, 10.97], [-1.4, 0.16, 11.74], [-0.9, 2.9, 11.74], [-3.2, 1.68, 12.75], [-3.68, 4.43, 12.75], [-4.59, 2.84, 13.51], [-2.29, 0.09, 13.51], [-1.39, 4.0, 14.28], [-0.9, 1.25, 14.28], [-3.2, 0.01, 15.27], [-3.68, 2.76, 15.27], [-4.59, 1.17, 16.04], [-2.29, 3.92, 16.04], [-1.39, 2.33, 16.8], [-0.9, 5.08, 16.8], [-3.2, 3.84, 17.8], [-3.68, 1.1, 17.8], [-4.59, 5.0, 18.57], [-2.29, 2.25, 18.57], [-1.39, 0.66, 19.33], [-0.9, 3.41, 19.33], [-3.2, 2.18, 20.33], [-3.68, 4.92, 20.33], [-4.59, 3.33, 21.09], [-2.29, 0.59, 21.09], [-1.41, 4.48, 21.86], [-0.89, 1.73, 21.86], [-3.18, 0.52, 22.88], [-3.7, 3.27, 22.88], [-4.57, 1.67, 23.64], [-2.31, 4.42, 23.64], [-1.41, 2.81, 24.35], [-0.89, 0.06, 24.35], [-3.18, 4.33, 25.47], [-3.7, 1.57, 25.48], [-4.71, 5.42, 26.13], [-2.18, 2.68, 26.14], [-1.39, 1.14, 26.91], [-0.91, 3.89, 26.91], [-12.38, 5.0, 7.68], [-12.85, 2.26, 7.69], [-13.63, 0.72, 8.47], [-11.6, 3.47, 8.47], [-10.57, 1.84, 9.14], [-10.07, 4.58, 9.14], [-12.37, 3.35, 10.26], [-12.86, 0.6, 10.26], [-0.02, 4.5, 10.97], [-11.45, 1.75, 10.97], [-10.57, 0.16, 11.74], [-10.07, 2.9, 11.74], [-12.37, 1.68, 12.75], [-12.85, 4.43, 12.75], [0.0, 2.84, 13.51], [-11.47, 0.09, 13.51], [-10.56, 4.0, 14.28], [-10.08, 1.25, 14.28], [-12.37, 0.01, 15.27], [-12.85, 2.76, 15.27], [0.0, 1.17, 16.04], [-11.47, 3.92, 16.04], [-10.56, 2.33, 16.8], [-10.08, 5.08, 16.8], [-12.37, 3.84, 17.8], [-12.85, 1.1, 17.8], [0.0, 5.0, 18.57], [-11.47, 2.25, 18.57], [-10.56, 0.66, 19.33], [-10.08, 3.41, 19.33], [-12.37, 2.18, 20.33], [-12.85, 4.92, 20.33], [0.0, 3.33, 21.09], [-11.47, 0.59, 21.09], [-10.58, 4.48, 21.86], [-10.06, 1.73, 21.86], [-12.35, 0.52, 22.88], [-12.87, 3.27, 22.88], [-13.74, 1.67, 23.64], [-11.48, 4.41, 23.64], [-10.58, 2.8, 24.34], [-10.05, 0.05, 24.35], [-12.35, 4.32, 25.48], [-12.87, 1.58, 25.47], [-0.11, 5.43, 26.15], [-11.34, 2.67, 26.13], [-10.59, 1.1, 26.9], [-10.06, 3.85, 26.89], [-0.38, 0.37, 52.82], [-12.42, 1.26, 51.17], [-0.38, 0.37, 49.52], [-12.43, 1.29, 46.19], [-0.39, 0.4, 44.52], [-12.42, 1.29, 42.86], [-0.38, 0.39, 39.58], [-12.42, 1.28, 37.92], [-0.38, 0.39, 36.26], [-12.42, 5.23, 32.97], [-0.39, 4.35, 31.32], [-12.44, 5.23, 29.65], [-3.82, 0.37, 52.82], [-2.1, 1.26, 51.17], [-3.82, 0.37, 49.52], [-2.11, 1.29, 46.19], [-3.83, 0.4, 44.52], [-2.11, 1.29, 42.86], [-3.82, 0.39, 39.58], [-2.1, 1.28, 37.92], [-3.82, 0.39, 36.26], [-2.1, 5.23, 32.98], [-3.82, 4.35, 31.32], [-2.11, 5.23, 29.67], [-2.1, 3.12, 52.82], [-0.38, 4.01, 51.17], [-2.1, 3.12, 49.52], [-0.39, 4.04, 46.19], [-2.11, 3.15, 44.52], [-0.39, 4.04, 42.86], [-2.1, 3.14, 39.58], [-0.38, 4.02, 37.92], [-2.1, 3.14, 36.26], [-0.38, 2.48, 32.98], [-2.1, 1.6, 31.32], [-0.38, 2.48, 29.67], [-7.26, 0.37, 52.82], [-5.54, 1.26, 51.17], [-7.26, 0.37, 49.52], [-5.55, 1.29, 46.19], [-7.27, 0.4, 44.52], [-5.55, 1.29, 42.86], [-7.26, 0.39, 39.58], [-5.54, 1.28, 37.92], [-7.26, 0.39, 36.26], [-5.55, 5.24, 32.97], [-7.26, 4.36, 31.3], [-5.53, 5.24, 29.67], [-5.54, 3.12, 52.82], [-3.82, 4.01, 51.17], [-5.54, 3.12, 49.52], [-3.83, 4.04, 46.19], [-5.55, 3.15, 44.52], [-3.83, 4.04, 42.86], [-5.54, 3.14, 39.58], [-3.82, 4.02, 37.92], [-5.54, 3.14, 36.26], [-3.83, 2.48, 32.97], [-5.54, 1.61, 31.3], [-3.81, 2.49, 29.65], [-10.7, 0.37, 52.82], [-8.98, 1.26, 51.17], [-10.7, 0.37, 49.52], [-8.99, 1.29, 46.19], [-10.71, 0.4, 44.52], [-8.99, 1.29, 42.86], [-10.7, 0.39, 39.58], [-8.98, 1.28, 37.92], [-10.7, 0.39, 36.26], [-8.98, 5.24, 32.95], [-10.71, 4.35, 31.3], [-8.98, 5.24, 29.64], [-8.98, 3.12, 52.82], [-7.26, 4.01, 51.17], [-8.98, 3.12, 49.52], [-7.27, 4.04, 46.19], [-8.99, 3.15, 44.52], [-7.27, 4.04, 42.86], [-8.98, 3.14, 39.58], [-7.26, 4.02, 37.92], [-8.98, 3.14, 36.26], [-7.27, 2.49, 32.95], [-8.99, 1.61, 31.3], [-7.26, 2.49, 29.64], [-12.42, 3.12, 52.82], [-10.7, 4.01, 51.17], [-12.42, 3.12, 49.52], [-10.71, 4.04, 46.19], [-12.43, 3.15, 44.52], [-10.71, 4.04, 42.86], [-12.42, 3.14, 39.58], [-10.7, 4.02, 37.92], [-12.42, 3.14, 36.26], [-10.7, 2.49, 32.96], [-12.43, 1.6, 31.32], [-10.72, 2.49, 29.66]], "largest_force_eV_per_A": 0.047}, "notes_on_the_results": {"warnings": ["The joined cell has rearranged, moving an atom of Mo in MoSe₂ by 1.6 Å, and another search could end elsewhere.", "Alone, the slab of MoSe₂ has rearranged, moving an atom of Se by 1.7 Å, much as in the joined cell. Its bare levels are that slab's, and the work is measured against it."]}, "run_times": ["structure search with the learned potential PET-MAD and D3 (240 atoms): 471 s on 16 vCPUs (AMD EPYC).", "r²SCAN+rVV10 potentials and edges of a bulk crystal in our DFT code, 2 runs (6 atoms): 3 to 5 s each on 16 vCPUs (AMD EPYC).", "HSE06 band edges of a bulk crystal in our DFT code, 2 runs (6 atoms): 5 to 9 s each on 16 vCPUs (AMD EPYC, Intel Xeon).", "r²SCAN+rVV10 relaxation of a slab in our DFT code, 3 runs (96 to 240 atoms): 201 to 1,735 s each on 16 vCPUs (AMD EPYC, Intel Xeon).", "r²SCAN+rVV10 single point of a slab in our DFT code, 3 runs (96 to 240 atoms): 61 to 505 s each on 16 vCPUs (AMD EPYC)."]}